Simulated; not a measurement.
{"series": "Pairs of a vacancy of Sn with a defect on a site of Sn in rutile SnO2, at the charge -2", "what_changes": "the partner", "about": "These values are gathered from the members' own records, and the series may have further members that aren't given here. A pair of members is compared in the methods that have both. The methods disagree on it if two put it in opposite orders, each by more than any stated margin, and it's otherwise too close to tell if one is within that margin. Signs are counted likewise. A percentage is null where the mean size is within the margin. Agreement between methods doesn't show that they're right.", "quantities": [{"quantity": "the relaxation volume with the Fermi level tied to the valence band's edge, in Å³", "methods_and_checks": ["Plane-wave PAW DFT, from supercells' stresses, with each method on its own lattice. Against measurements, and as a share of their mean size, HSE06 missed the volumes of 12 dopants in Si, Ge, GaAs and diamond by 20% on average, the pressure shifts of 16 levels in Si, Ge, GaAs and InP by 19%, and the traceless dipoles of 6 defects in Si and diamond by 26%, with every clear sign right. Most of those levels' shifts are largely the band's own. No other host was checked, and so no oxide or nitride."], "members": [{"member": "Nb on a site of Sn", "HSE06": 6.9, "DD-r²SCAN": 6.5, "r²SCAN": 6.1}, {"member": "Sb on a site of Sn", "HSE06": 5.1, "DD-r²SCAN": 4.4, "r²SCAN": 4.1}, {"member": "Ta on a site of Sn", "HSE06": 6.8, "DD-r²SCAN": 6.3, "r²SCAN": 5.7}], "agreement": {"margin": 0.7, "all methods": {"on_each_member's_sign": {"agree": 3, "disagree": 0}, "on_each_pair's_order": {"agree": 2, "disagree": 0, "too_close_to_tell": 1}}, "DD-r²SCAN against HSE06": {"on_each_member's_sign": {"agree": 3, "disagree": 0}, "on_each_pair's_order": {"agree": 2, "disagree": 0, "too_close_to_tell": 1}, "mean_difference": -0.533, "mean_absolute_difference_as_percent_of_the_mean_size": 8.5, "mean_absolute_difference_in_changes_between_members_as_percent_of_their_mean_size": 16.7}, "r²SCAN against HSE06": {"on_each_member's_sign": {"agree": 3, "disagree": 0}, "on_each_pair's_order": {"agree": 2, "disagree": 0, "too_close_to_tell": 1}, "mean_difference": -0.967, "mean_absolute_difference_as_percent_of_the_mean_size": 15.4, "mean_absolute_difference_in_changes_between_members_as_percent_of_their_mean_size": 16.7}}}]}